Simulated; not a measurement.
{"film": "amorphous InGaZnO₄", "defect": "one F in place of an O", "series": "F atoms in place of O in amorphous InGaZnO₄, from site to site", "method": "Plane-wave PAW DFT in our DFT code, at the one k-point (¼, ¼, ¼) and at the film's own fixed lattice. r²SCAN found the structures, with the middle of a smooth cutoff at 330 eV in the searches and then at 540 eV. HSE06, DD-PBE0 and HISS are single points at those structures, at 510 eV. DD-PBE0 has 1/ε∞ = 0.276 of exact exchange, by the film's calculated ε∞, and HISS is a double range-separated hybrid. An even number of electrons was relaxed without spin, and then tested for a lower magnetic state in r²SCAN, but not in the hybrids. \"HSE06, relaxed\" is no single point, but has each structure converged again in HSE06. At each charge DFT relaxed starting structures about the site. Where a first round of those gave a form of the wanted sort, with an even number of electrons, a learned potential proposed more. The lowest form of that sort was taken, which needn't be the lowest in the cell. Where hops were searched, it then settled, step by step, into any lower minimum that it reaches with its charge kept, either over less than 0.2 eV or, if that minimum is no hop away, by a way no higher than its lowest hop. The film wasn't annealed about it. At +1 it's the ion F⁻ at the chosen O's site, or within 2.5 Å of it. At −1, r²SCAN searched for a form that traps two further electrons on metals, of which one lies within 4.2 Å of that site or of the ion. Where there is none, or the level (+1/−1) lies over the conduction edge, it's a shallow donor as far as this search shows, and any such trap is at most metastable. Its starts had the ion at or beside its site, so that form and level are for an ion that has had no time to diffuse away. Parting into a neutral vacancy and a distant ion is often lower, and is estimated apart, where both were calculated. That adds the vacancy's formation energy to that of the added ion that is its cell's lowest in r²SCAN, with no interaction or barrier. Charge 0 wasn't searched, since all three traps of one electron that we tested gave it to the band in a larger cell. A hop moves the defect by over 1.5 Å, or changes which anions are bonded to each other. It keeps its charge all the way, and in r²SCAN has a barrier back of at least 0.15 eV. Ways on which the charge leaves for a band weren't aimed at, and don't count. A move of under 2.5 Å counts only if the ion both loses a metal and gains one. Changing places with an O was hardly searched. A hop may only cross the void that it's in, and leaving that can take several times as much, so the lowest doesn't show how mobile it is. Its hops were aimed at places between the film's atoms. Most leave its own site vacant, though an O may move in. Those by way of a second vacancy, which may be far lower, weren't searched. A hop's barrier is r²SCAN's highest saddle over the start, with no zero-point energy or correction for images. Where it has several, those within 0.1 eV of that one were tested too, and some lower ones, as where its prefactor is large. Its rate adds the waiting time over any of them that lengthens the wait by a quarter or more in some method. An untested one may still be the slowest. A rate is along that one way, and counts no time in any minimum but the start. A hop's end may fall further. A single hop may be undone, so these aren't the activation energies of diffusion. Climbing-image nudged elastic bands (NEBs) ran towards the likeliest neighbouring minima. A saddle was sought at each hump, and any that converged was relaxed down both sides, until saddles, or NEBs with no hump, joined the two ends, or a few rounds had run. The lowest hops found are given, with each sort of end in turn. Rates are from harmonic transition-state theory with quantum modes and no thermal expansion, times Skodje and Truhlar's tunnelling factor for a parabolic barrier. A prefactor is one saddle's rate divided by exp(−barrier/kT), so it includes the zero-point energy, which the barrier leaves out. Every method's rate has r²SCAN's prefactor, in which any other mode within 15 cm⁻¹ of zero counts as 15. The modes are the whole cell's, at the lower cutoff. Structures and charges are r²SCAN's. A way that was still unjoined after a few rounds of NEBs was dropped, unless those put it under every joined hop, in which case more were run. In, Ga and Zn count as bonded to O, F or N within 2.65, 2.35 and 2.5 Å, and to Cl within 0.35 more. Two anions are bonded within 2.1 Å, or 2.3 with Cl. A metal's count of O leaves out an added O₂. Its bond to O is broken or made if it passes that length by 0.15 Å on both sides.", "film's_making": "The film is modelled by 8 cubic, periodic and stoichiometric cells of 168 atoms, with no surface and no hydrogen of their own. A learned potential cooled each from a melt, at 10 K/ps from 1,900 to 700 K, at no pressure. r²SCAN relaxed the cells to zero pressure, though a cube keeps a shear stress of about 1 GPa, and aged them: it put a vacancy (neutral, and +2) or a proton at each O, or a hydride beside each metal atom, relaxed, undid that and relaxed again, and kept any form that was over 0.04 eV lower with no O–O or metal–metal bond. A wider search can still find lower ones. A sputtered or ALD film isn't made so, and its structure may differ.", "known_errors": "At 14 sites of seven such defects in two compositions, r²SCAN's search was repeated with about twice the starts and paths. Two, of F and Cl in an O's place, found lower starts and hadn't ended. Of the others' 14 lowest barriers, eight stayed within 0.05 eV, and six fell, by 3 to 23%, so a lower hop is often missed. Converged again in cells four times as large, in r²SCAN at the lower cutoff, 13 barriers moved by 0.06 eV (root mean square; 4% of their mean), and one of them by about 20%. Another, which moves 26 atoms, didn't converge there. At the same structures, 94 r²SCAN barriers, none of them O₂'s, differed in VASP by 0.05 eV (root mean square; 4% of their mean), and the oxide ion's by 9%. Against the RPA at the same structures, 131 barriers of F, Cl, N₂ and the oxide ion differed by 8% in r²SCAN, 4% in HSE06, 5% in DD-PBE0 and 14% in HISS (root mean squares, over their mean of 1.3 eV). These defects' prefactors weren't tested, and nor was the harmonic approximation.", "lab_check": "We know of no measured barrier or rate that is surely this defect's, so these values are unchecked.", "cell": {"atoms": "In24 Ga24 Zn24 O96", "side_Å": 12.84, "film's_density_g/cm³": 5.84}, "site": "cell 5, site 152 (InGaZn), an O that was chosen at random, apart from its cell's others", "charges": [{"charge": "+1", "start": {"it_is": "a fluoride ion", "its_anions": [{"atom": "F", "its_metals_(and_how_many_O_each_has)": "Ga at 2.02 Å (4 O), Zn at 2.27 Å (4 O), In at 2.34 Å (5 O)", "Bader_charge_e": -0.8}]}, "search": "18 relaxations at neighbouring places, 27 NEBs and 12 saddles, some of which may be the same", "hops": [{"hop": "F moves to another place", "its_move_Å": 3.35, "its_metals": {"kept": "Ga", "lost": "InZn", "gained": "InGa"}, "from_its_site_at_the_start_and_the_end_Å": [0.1, 3.3], "an_O_ends_within_1_Å_of_where_it_was": false, "saddles_on_the_way": 1, "film's_change": {"furthest_move": "F by 3.35 Å", "move_over_0.5_Å": "1 F, 4 O and 2 In", "bonds_broken": "5 In–O and 1 Ga–O", "bonds_made": "4 In–O and 1 Ga–O"}, "saddle": {"its_unstable_mode_moves_most": "F", "its_anions": [{"atom": "F", "its_metals_(and_how_many_O_each_has)": "Ga at 1.90 Å (4 O), Ga at 2.16 Å (4 O)", "Bader_charge_e": -0.81}], "atoms_within_3.5_Å_of_the_moving_F_xyz": "F 0.00 0.00 0.00; Ga -0.60 0.99 1.51; Ga 1.47 -1.36 0.82; O -1.28 2.11 0.11; O 0.73 -0.34 2.36; O 0.83 -2.34 -0.58; Ga 0.31 -1.44 -2.12; O -2.02 -0.13 2.02; O -1.41 -0.55 -2.45; In -2.44 0.94 -1.22; O 2.84 -0.12 0.56; O 1.67 -0.23 -2.40; In 2.51 1.23 -0.98; O 0.86 2.35 -1.65; In -2.36 -1.84 0.83", "imaginary_wavenumber_cm⁻¹": 90}, "end": {"it_is": "a fluoride ion", "its_anions": [{"atom": "F", "its_metals_(and_how_many_O_each_has)": "Ga at 2.11 Å (4 O), In at 2.28 Å (5 O), Ga at 2.33 Å (4 O)", "Bader_charge_e": -0.82}]}, "end_over_the_start_eV": {"r²SCAN": 2.6, "HSE06": 2.72, "DD-PBE0": 2.77, "HISS": 3.02, "HSE06, relaxed": 2.7}, "barrier_eV": {"r²SCAN": 2.78, "HSE06": 2.87, "DD-PBE0": 2.92, "HISS": 3.17, "HSE06, relaxed": 2.86}, "barrier's_range_across_methods": {"eV": 0.4, "percent_of_their_mean": 14}, "zero-point_change_eV": -0.02, "rates": {"100 °C": {"prefactor_THz": 12.0, "log10_of_the_rate_per_second": {"r²SCAN": -24.4, "HSE06": -25.7, "DD-PBE0": -26.4, "HISS": -29.8, "HSE06, relaxed": -25.6}, "range_in_decades": 5.4}, "250 °C": {"prefactor_THz": 11.0, "log10_of_the_rate_per_second": {"r²SCAN": -13.7, "HSE06": -14.6, "DD-PBE0": -15.1, "HISS": -17.5, "HSE06, relaxed": -14.5}, "range_in_decades": 3.8}, "400 °C": {"prefactor_THz": 10.0, "log10_of_the_rate_per_second": {"r²SCAN": -7.8, "HSE06": -8.5, "DD-PBE0": -8.9, "HISS": -10.7, "HSE06, relaxed": -8.4}, "range_in_decades": 3.0}}}], "barriers_of_the_other_hops_that_were_found,_in_r²SCAN_at_the_lower_cutoff_eV": [3.31, 3.36, 3.51]}], "note_on_the_runs": "A run of rough relaxations has up to four, with the time of all and the steps of the longest.", "run_times": ["rough r²SCAN relaxations of a search, in our DFT code, 5 runs (168 atoms): 408 to 1,088 s each on 4 vCPUs (AMD EPYC).", "rough r²SCAN bands, with their saddles and descents, in our DFT code, 27 runs (168 atoms): 297 to 4,962 s each on 4 vCPUs (AMD EPYC, AMD EPYC 9755, Intel Xeon).", "r²SCAN saddle search and single point, in our DFT code (168 atoms): 238 s on 8 vCPUs (AMD EPYC).", "single points in HSE06, DD-PBE0, HISS, with the search for lower states, in our DFT code, 2 runs (168 atoms): 39 to 44 s each on one H100.", "HSE06 saddle search and single point, in our DFT code (168 atoms): 48 s on one H100.", "r²SCAN relaxation and single point, in our DFT code (168 atoms): 206 s on 8 vCPUs (AMD EPYC).", "HSE06 relaxation and single point, in our DFT code (168 atoms): 25 s on one H100.", "the whole cell's rough r²SCAN force constants, by finite differences, in our DFT code, 2 runs (168 atoms): 212 to 219 s each on one H100."]}